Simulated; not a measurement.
{"property": "migration barrier, by several methods", "host": "GaSb", "host_structure": "zinc-blende", "defect": "interstitial Mg", "charge": 2, "unpaired_electrons": 0, "definition": "The highest point of the lowest path that was found on which the guest can travel without end in at least one direction, counted from the defect's lowest form (a form is a relaxed local minimum), at a fixed charge and spin. As for diffusion in equilibrium, the path needn't pass through that form, though a guest that starts there has to get out of it first. The guest may take a host atom's site while that atom stays beside it (within 3.3 Å for the lowest form, unless the path has a lower one, and about 4.7 Å on the way, or 0.3 Å more in the larger cell). It leaves out the energy to form the defect, and any trapping at others. That path is r²SCAN's, for travel in all three dimensions. Only this charge was tried. It needn't be the stable one at a given Fermi level.", "in_every_method": "The structures are r²SCAN's, in fixed supercells on the host's r²SCAN lattice, and the other methods' values are at those. A method shares the doubts of those that it builds on. There is no zero-point, thermal or spin–orbit term, and the two functionals have no added dispersion term. The values are for supercells with no spin polarisation, and a state with opposite moments on two parts of the defect can be lower. A charged cell has a uniform background, and no correction, which would nearly cancel in a barrier.", "check_against_measurements": "The measured barriers were of guests and vacancies, mostly in silicon, all under 2.1 eV, and none of a halogen. RPA+ and CCSD(T) came no nearer than r²SCAN. The search can miss a lower form or path, which no later method would mend, and a measured barrier can include trapping or be along a harder direction.", "methods": [{"method": "r²SCAN", "program": "dft", "how": "Plane-wave PAW DFT, on the host's r²SCAN lattice, with the supercell fixed and all atoms free. Forms were relaxed from many starts and joined by climbing-image elastic bands, in r²SCAN at 420 eV, in 64 sites with 2×2×2 k-points. The search then went on from its low forms and hops in 128 sites with one mean-value k-point. In all it took 46 relaxations and 10 bands in r²SCAN. r²SCAN's barrier is from single points on the deciding structures, at 520 eV with 2×2×2 k-points. Those runs were made earlier, and aren't among the times below.", "known_error": "It missed 20 measured barriers in covalent semiconductors by 0.11 eV on average (at worst 0.75 too low).", "barrier_eV": 0.66}, {"method": "HSE06", "program": "dft", "how": "r²SCAN's value, plus the change from r²SCAN to HSE06 in self-consistent single points, in 64 sites at 520 eV with 2×2×2 k-points.", "known_error": "It missed 20 measured barriers in covalent semiconductors by 0.14 eV on average (at worst 0.76 too low).", "barrier_eV": 0.67}, {"method": "RPA+ on r²SCAN's orbitals", "program": "dft", "how": "r²SCAN's value, plus the change from r²SCAN to exact exchange with random-phase correlation and a local short-range correction, evaluated once on r²SCAN's orbitals. That is for the whole cell of 64 sites at 500 eV, without the cores' correlation, at the one k-point (½, ½, 0).", "known_error": "It missed 19 measured barriers in covalent semiconductors by 0.11 eV on average (at worst 0.78 too low). Another k-point moved its change by up to 0.24 eV in a test with a small gap, and by 0.03 or less in four others.", "barrier_eV": 0.62, "each_run_with_its_scf": ["43.7 minutes on 32 vCPUs, with 29 GiB", "47.0 minutes on 32 vCPUs, with 29 GiB"]}, {"method": "RPA+ on HSE06's orbitals", "program": "dft", "how": "HSE06's value, plus the change from HSE06 to exact exchange with random-phase correlation and a local short-range correction, evaluated once on HSE06's orbitals. That is for the whole cell of 64 sites at 500 eV, without the cores' correlation, at the one k-point (½, ½, 0).", "known_error": "It missed 20 measured barriers in covalent semiconductors by 0.11 eV on average (at worst 0.77 too low). Other k-points moved its change by up to 0.05 eV in five hops in Si and Ge.", "barrier_eV": 0.63, "each_run_with_its_scf": ["58.2 minutes on 32 vCPUs, with 37 GiB", "47.5 minutes on 32 vCPUs, with 37 GiB"]}, {"method": "CCSD(T) embedded in RPA+", "program": "dft", "how": "The value in RPA+ on HSE06's orbitals, plus the change when coupled cluster with singles, doubles and perturbative triples replaces it for a region around the defect, in the same cell and at the same k-point. It keeps about 8 to 11 virtual natural orbitals for each occupied one, with an MP2 correction for more. The rest of the crystal stays in RPA+.", "known_error": "It missed 20 measured barriers in covalent semiconductors by 0.11 eV on average (at worst 0.73 too low). A larger region or more virtual orbitals moved it by up to 0.03 eV in five simple closed-shell hops.", "why_null": "It wasn't run, since a region of whole shells, with all the nearest neighbours of the atoms that change, would have over about 48 occupied orbitals, the limit that was set for these machines' memory.", "barrier_eV": null}], "structures": {"about": "r²SCAN's places in the smaller cell, in Å, of the atoms near the change, at the minimum and then at the saddle, where like atoms are paired by nearness. The saddle needn't lie beside the minimum, so the arrows needn't show a single hop, and an atom's periodic image may be nearer to the guest than the place that is shown.", "unit_cell_ang": [[6.132, 0.0, 0.0], [0.0, 6.132, 0.0], [0.0, 0.0, 6.132]], "supercell_ang": [[0.0, 0.0, 12.265], [12.265, 0.0, 0.0], [0.0, 12.265, 0.0]], "atoms": ["Mg 0.00 0.00 0.00 → -0.82 -0.82 0.82", "Sb 0.01 -3.09 0.00 → 0.08 -3.22 -0.08", "Sb -3.09 0.00 0.00 → -3.22 0.07 -0.08", "Sb 0.01 0.00 3.09 → 0.08 0.07 3.22", "Ga -1.61 1.62 1.61 → -1.59 1.69 1.60", "Ga -1.61 -1.61 -1.62 → -1.59 -1.60 -1.69", "Ga 1.62 -1.61 1.61 → 1.69 -1.60 1.60", "Ga 1.61 1.61 -1.61 → 1.53 1.52 -1.52", "Sb 0.00 3.10 0.00 → 0.00 3.08 0.00", "Sb 3.10 0.00 0.00 → 3.08 0.00 0.00", "Sb 0.00 0.00 -3.10 → 0.00 0.00 -3.08"]}, "run_times": ["r²SCAN single point, in the DFT code, 2 runs (65 atoms): 35 to 44 s each on 16 vCPUs (AMD EPYC).", "HSE06 single point, in the DFT code, 2 runs (65 atoms): 246 to 254 s each on 16 vCPUs (AMD EPYC).", "RPA+ single point on r²SCAN's orbitals, in the DFT code, 2 runs (65 atoms): 2,623 to 2,824 s each on 32 vCPUs (AMD EPYC).", "RPA+ single point on HSE06's orbitals, in the DFT code, 2 runs (65 atoms): 2,853 to 3,492 s each on 32 vCPUs (AMD EPYC)."]}